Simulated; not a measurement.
{"formula": "BaYGa3O7", "space_group": "Cmm2", "property": "elastic stiffness", "method": {"name": "r²SCAN, from the stresses under strains of about 1% with the atoms relaxed, at 0 K", "program": "dft", "known_error": "In our tests of r²SCAN on semiconductors and insulators without moments, the bulk modulus was typically 6% from the measured one (167 crystals), and the shear modulus 4%, mostly too high (57)."}, "notes": ["The constants are the independent ones, in Voigt's notation, with x along a and y in the plane of a and b.", "The first three moduli are a polycrystal's, as Hill's means of Reuss's and Voigt's bounds, and they give the sound speeds and the Debye temperature. The hydrostatic bulk modulus is a single crystal's, in the limit of zero pressure. The minimum conductivity is Cahill's estimate of what vibrations alone would carry in the same solid fully disordered, at high temperature, and isn't the crystal's.", "An elastically stable crystal can still have unstable vibrations.", "The remaining notes are on the crystal's structure and ground state.", "The gap in r²SCAN is typically 20 to 30% too narrow, by our tests."], "values": {"bulk_modulus_GPa": 103, "shear_modulus_GPa": 41.8, "young_modulus_GPa": 110, "poisson_ratio": 0.32, "elastically_stable": true, "elastic_constants_GPa": {"C11": 212, "C12": 66.8, "C13": 71.4, "C22": 166, "C23": 54.3, "C33": 173, "C44": 18.8, "C55": 51.4, "C66": 39.1}, "density_g_per_cm3": 5.27, "hydrostatic_bulk_modulus_GPa": 102, "bulk_modulus_bounds_GPa": [102, 104], "shear_modulus_bounds_GPa": [37.8, 45.8], "universal_anisotropy_index": 1.1, "bulk_over_shear_modulus": 2.46, "young_moduli_along_x_y_z_GPa": [169, 139, 142], "linear_compressibilities_along_x_y_z_per_TPa": [2.26, 3.92, 3.62], "longitudinal_sound_speed_km_per_s": 5.49, "transverse_sound_speed_km_per_s": 2.82, "mean_sound_speed_km_per_s": 3.16, "debye_temperature_K": 386, "minimum_lattice_thermal_conductivity_W_per_m_K": 1.0}, "structure": {"cell": {"a": 11.159, "b": 11.625, "c": 5.322}, "sites": [["Ba", "4e", 0, 0.1613, 0], ["Y", "4d", 0.3436, 0, 0.0292], ["Ga", "4c", 0.25, 0.25, 0.4861], ["Ga", "4d", 0.1563, 0, 0.4761], ["Ga", "4e", 0, 0.3638, 0.5378], ["O", "2a", 0, 0, 0.3738], ["O", "2b", 0, 0.5, 0.7247], ["O", "4d", 0.1741, 0, 0.8101], ["O", "4e", 0, 0.3814, 0.1981], ["O", "8f", 0.1265, 0.2913, 0.6898], ["O", "8f", 0.2252, 0.1199, 0.2887]], "relaxed_in": "r²SCAN", "starting_structure": "a guess, made by putting other elements into a known structure and scaling its cell"}, "ground_state": {"method": "r²SCAN", "program": "dft", "energy_above_hull_meV_per_atom": 34, "magnetic_order": "none"}, "run_times": {"this_property": ["r²SCAN relaxation in a fixed cell for the elastic constants, 7 runs (24 atoms, 54 k-points): from 23 s (3 steps) to 67 s (7 steps) on 16 vCPUs (Intel Xeon), summing to 5.9 min."]}}